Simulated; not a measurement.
{"formula": "Sn(PF6)F", "space_group": "P1", "property": "Raman spectrum", "method": {"name": "harmonic modes at Γ, from force constants by displacements in r²SCAN+rVV10, and Born charges and Raman tensors by perturbation theory in r²SCAN, with Placzek's formula for a powder's areas at 532 nm and 300 K, off resonance", "program": "The DFT code, with our own scripts for the modes, their symmetries and their areas", "known_error": "In our tests on 40 insulators, half of 110 measured Raman lines were met within 1.4%, and nine in ten within 7%; the line of largest area was the one that is measured strongest in 8 of 10 crystals (whose spectra we took from memory), and no efficiency was set against a measured one."}, "notes": ["Strongest means of largest area. Widths aren't calculated, and a narrow line may stand taller.", "Only a few kinds of bond are examined in naming a mode's motion, so it may also stretch others.", "Stability away from Γ wasn't calculated.", "The values leave out spin–orbit coupling.", "The remaining notes are on the crystal's structure and ground state.", "The gap of a halide in r²SCAN+rVV10 is typically 25 to 35% too narrow, by our tests."], "caution": "Some of these results are doubtful; see the notes after them.", "structure": {"cell": {"a": 4.697, "b": 6.998, "c": 7.218, "alpha": 105.32, "beta": 103.42, "gamma": 90.5}, "sites": [["Sn", "1a", 0, 0, 0], ["Sn", "1a", 0.3491, 0.6933, 0.597], ["P", "1a", 0.5954, 0.5394, 0.0864], ["P", "1a", 0.887, 0.158, 0.5167], ["F", "1a", 0.0279, 0.9495, 0.4279], ["F", "1a", 0.0847, 0.1621, 0.7375], ["F", "1a", 0.1533, 0.2774, 0.4795], ["F", "1a", 0.3365, 0.4197, 0.1269], ["F", "1a", 0.3923, 0.5331, 0.8649], ["F", "1a", 0.4656, 0.7466, 0.1751], ["F", "1a", 0.5396, 0.9243, 0.868], ["F", "1a", 0.627, 0.0338, 0.5547], ["F", "1a", 0.6955, 0.1438, 0.2962], ["F", "1a", 0.7233, 0.3342, 0.9894], ["F", "1a", 0.7583, 0.3624, 0.6064], ["F", "1a", 0.8007, 0.5497, 0.301], ["F", "1a", 0.8573, 0.6612, 0.0399], ["F", "1a", 0.986, 0.7701, 0.7274]], "relaxed_in": "r²SCAN+rVV10", "starting_structure": "a guess, made by putting other elements into another crystal's structure, and relaxing or resizing it with learned potentials"}, "values": {"lines_allowed_by_symmetry": 51, "strongest_line_cm-1": 724, "strongest_line_percent_of_area": 24, "strongest_line_efficiency_1e-9_per_cm_per_sr": 37, "total_efficiency_1e-9_per_cm_per_sr": 150, "lines": [{"frequency_cm-1": 45, "symmetry": "A", "area_percent_of_strongest": null, "kinetic_energy_and_motion": "Sn 90%"}, {"frequency_cm-1": 54, "symmetry": "A", "area_percent_of_strongest": 13, "kinetic_energy_and_motion": "F 47%, Sn 45%"}, {"frequency_cm-1": 60, "symmetry": "A", "area_percent_of_strongest": 3, "kinetic_energy_and_motion": "F 50%, Sn 42%"}, {"frequency_cm-1": 72, "symmetry": "A", "area_percent_of_strongest": 5, "kinetic_energy_and_motion": "F 77%, P 18%; shifts PF₆ groups"}, {"frequency_cm-1": 73, "symmetry": "A", "area_percent_of_strongest": 3, "kinetic_energy_and_motion": "Sn 50%, F 45%"}, {"frequency_cm-1": 82, "symmetry": "A", "area_percent_of_strongest": 4, "kinetic_energy_and_motion": "F 88%; turns PF₆ groups"}, {"frequency_cm-1": 87, "symmetry": "A", "area_percent_of_strongest": 5, "kinetic_energy_and_motion": "F 89%; turns PF₆ groups"}, {"frequency_cm-1": 96, "symmetry": "A", "area_percent_of_strongest": 6, "kinetic_energy_and_motion": "F 77%, Sn 20%; turns PF₆ groups"}, {"frequency_cm-1": 101, "symmetry": "A", "area_percent_of_strongest": 8, "kinetic_energy_and_motion": "F 63%, Sn 36%; turns PF₆ groups"}, {"frequency_cm-1": 107, "symmetry": "A", "area_percent_of_strongest": 10, "kinetic_energy_and_motion": "F 60%, Sn 36%"}, {"frequency_cm-1": 111, "symmetry": "A", "area_percent_of_strongest": 11, "kinetic_energy_and_motion": "F 91%; turns PF₆ groups"}, {"frequency_cm-1": 114, "symmetry": "A", "area_percent_of_strongest": 13, "kinetic_energy_and_motion": "F 77%, Sn 19%"}, {"frequency_cm-1": 117, "symmetry": "A", "area_percent_of_strongest": 18, "kinetic_energy_and_motion": "F 73%, Sn 23%"}, {"frequency_cm-1": 121, "symmetry": "A", "area_percent_of_strongest": 6, "kinetic_energy_and_motion": "F 91%; turns PF₆ groups"}, {"frequency_cm-1": 128, "symmetry": "A", "area_percent_of_strongest": 13, "kinetic_energy_and_motion": "F 57%, Sn 36%"}, {"frequency_cm-1": 196, "symmetry": "A", "area_percent_of_strongest": 3, "kinetic_energy_and_motion": "F 96%"}, {"frequency_cm-1": 215, "symmetry": "A", "area_percent_of_strongest": 1, "kinetic_energy_and_motion": "F 96%"}, {"frequency_cm-1": 254, "symmetry": "A", "area_percent_of_strongest": 82, "kinetic_energy_and_motion": "F 70%, Sn 30%; stretches Sn–F"}, {"frequency_cm-1": 301, "symmetry": "A", "area_percent_of_strongest": 1, "kinetic_energy_and_motion": "F 97%"}, {"frequency_cm-1": 306, "symmetry": "A", "area_percent_of_strongest": "<1", "kinetic_energy_and_motion": "F 99%; bends PF₆ groups"}, {"frequency_cm-1": 309, "symmetry": "A", "area_percent_of_strongest": "<1", "kinetic_energy_and_motion": "F 99%; bends PF₆ groups"}, {"frequency_cm-1": 312, "symmetry": "A", "area_percent_of_strongest": "<1", "kinetic_energy_and_motion": "F 100%; bends PF₆ groups"}, {"frequency_cm-1": 316, "symmetry": "A", "area_percent_of_strongest": "<1", "kinetic_energy_and_motion": "F 98%; bends PF₆ groups"}, {"frequency_cm-1": 319, "symmetry": "A", "area_percent_of_strongest": "<1", "kinetic_energy_and_motion": "F 100%; bends PF₆ groups"}, {"frequency_cm-1": 321, "symmetry": "A", "area_percent_of_strongest": "<1", "kinetic_energy_and_motion": "F 99%; bends PF₆ groups"}, {"frequency_cm-1": 326, "symmetry": "A", "area_percent_of_strongest": 1, "kinetic_energy_and_motion": "F 99%; stretches Sn–F"}, {"frequency_cm-1": 383, "symmetry": "A", "area_percent_of_strongest": "<1", "kinetic_energy_and_motion": "F 94%; stretches Sn–F"}, {"frequency_cm-1": 454, "symmetry": "A", "area_percent_of_strongest": 3, "kinetic_energy_and_motion": "F 100%; bends PF₆ groups"}, {"frequency_cm-1": 456, "symmetry": "A", "area_percent_of_strongest": 1, "kinetic_energy_and_motion": "F 100%; bends PF₆ groups"}, {"frequency_cm-1": 462, "symmetry": "A", "area_percent_of_strongest": 3, "kinetic_energy_and_motion": "F 100%; bends PF₆ groups"}, {"frequency_cm-1": 466, "symmetry": "A", "area_percent_of_strongest": 5, "kinetic_energy_and_motion": "F 100%; bends PF₆ groups"}, {"frequency_cm-1": 472, "symmetry": "A", "area_percent_of_strongest": "<1", "kinetic_energy_and_motion": "F 100%; bends PF₆ groups"}, {"frequency_cm-1": 474, "symmetry": "A", "area_percent_of_strongest": 5, "kinetic_energy_and_motion": "F 100%; bends PF₆ groups"}, {"frequency_cm-1": 516, "symmetry": "A", "area_percent_of_strongest": 13, "kinetic_energy_and_motion": "F 96%; stretches P–F antisymmetrically"}, {"frequency_cm-1": 528, "symmetry": "A", "area_percent_of_strongest": 10, "kinetic_energy_and_motion": "F 82%, P 18%; stretches P–F antisymmetrically"}, {"frequency_cm-1": 538, "symmetry": "A", "area_percent_of_strongest": 2, "kinetic_energy_and_motion": "F 81%, P 19%; bends PF₆ groups"}, {"frequency_cm-1": 539, "symmetry": "A", "area_percent_of_strongest": 1, "kinetic_energy_and_motion": "F 80%, P 20%; bends PF₆ groups"}, {"frequency_cm-1": 543, "symmetry": "A", "area_percent_of_strongest": 2, "kinetic_energy_and_motion": "F 89%; bends PF₆ groups"}, {"frequency_cm-1": 545, "symmetry": "A", "area_percent_of_strongest": 2, "kinetic_energy_and_motion": "F 78%, P 21%; bends PF₆ groups"}, {"frequency_cm-1": 550, "symmetry": "A", "area_percent_of_strongest": 5, "kinetic_energy_and_motion": "F 96%; stretches P–F antisymmetrically"}, {"frequency_cm-1": 552, "symmetry": "A", "area_percent_of_strongest": 1, "kinetic_energy_and_motion": "F 85%; bends PF₆ groups"}, {"frequency_cm-1": 556, "symmetry": "A", "area_percent_of_strongest": 5, "kinetic_energy_and_motion": "F 87%; bends PF₆ groups"}, {"frequency_cm-1": 562, "symmetry": "A", "area_percent_of_strongest": 2, "kinetic_energy_and_motion": "F 98%; stretches P–F antisymmetrically"}, {"frequency_cm-1": 718, "symmetry": "A", "area_percent_of_strongest": 16, "kinetic_energy_and_motion": "F 91%; stretches P–F"}, {"frequency_cm-1": 724, "symmetry": "A", "area_percent_of_strongest": 100, "kinetic_energy_and_motion": "F 93%; stretches P–F"}, {"frequency_cm-1": 772, "symmetry": "A", "area_percent_of_strongest": "<1", "kinetic_energy_and_motion": "P 52%, F 48%; stretches P–F antisymmetrically"}, {"frequency_cm-1": 787, "symmetry": "A", "area_percent_of_strongest": 5, "kinetic_energy_and_motion": "P 57%, F 43%; stretches P–F antisymmetrically"}, {"frequency_cm-1": 804, "symmetry": "A", "area_percent_of_strongest": 3, "kinetic_energy_and_motion": "P 53%, F 47%; stretches P–F antisymmetrically"}, {"frequency_cm-1": 818, "symmetry": "A", "area_percent_of_strongest": 5, "kinetic_energy_and_motion": "P 55%, F 45%; stretches P–F antisymmetrically"}, {"frequency_cm-1": 822, "symmetry": "A", "area_percent_of_strongest": 2, "kinetic_energy_and_motion": "P 59%, F 41%; stretches P–F antisymmetrically"}, {"frequency_cm-1": 844, "symmetry": "A", "area_percent_of_strongest": 8, "kinetic_energy_and_motion": "P 61%, F 39%; stretches P–F antisymmetrically"}], "optical_modes_by_where_symmetry_allows_them": {"Raman and infrared": "51A"}, "mean_electronic_permittivity": 2.51}, "ground_state": {"method": "r²SCAN+rVV10", "program": "dft", "energy_above_hull_meV_per_atom": 0, "magnetic_order": "none"}, "notes_on_the_results": {"notes": ["Its lines under 50 cm⁻¹ aren't counted among the strongest, in the shares or in the efficiencies. They lie close to the laser's own line, and their areas go nearly as the inverse square of an unsure frequency. As calculated, and in percent of the strongest line above 50 cm⁻¹, the area is 52 at 45 cm⁻¹.", "The line at 254 cm⁻¹ is 82% as strong as the strongest, so a small error could make them change places.", "In the vibration at 724 cm⁻¹, with the largest move of an atom taken as 0.1 Å, the first-order changes of length include +0.01 to +0.13 Å for P–F (1.59 to 1.65 Å long, and changing most at 1.64) and −0.07 to 0.00 Å for Sn–F (2.14 to 2.56 Å long, and changing most at 2.56).", "For the three strongest lines above 50 cm⁻¹, the sites with at least 15% of the kinetic energy are: none in the A line at 724 cm⁻¹; F7 (37%), F14 (32%) and Sn1 (15%) in the A line at 254 cm⁻¹; none in the A line at 117 cm⁻¹. An element's sites are numbered in the structure's order.", "Polar modes are given at their transverse frequencies, with only the Raman area that is scattered within about 15 cm⁻¹ of those. Their longitudinal and oblique waves scatter at other frequencies, up to 923 cm⁻¹, and are left out of the lines, the total and the shares."]}, "run_times": {"this_property": ["r²SCAN+rVV10 finite-difference Γ-point phonons with their ground state (18 atoms, 45 k-points): 4.7 min on 16 vCPUs (AMD EPYC).", "r²SCAN DFPT permittivity and Born charges with their ground state (18 atoms, 45 k-points, further k-points of its own for the field's response): 22 s on 16 vCPUs (AMD EPYC).", "r²SCAN DFPT Raman tensors and χ⁽²⁾ with their ground state (18 atoms, 36 k-points, further k-points of its own for the field's response): 53 s on 16 vCPUs (AMD EPYC).", "Together these used 95 vCPU-minutes."]}}